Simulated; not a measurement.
{"formula": "Ca2GaNbO6", "space_group": "P2_1/c", "property": "Bader charges", "method": {"name": "r²SCAN, with Bader's analysis of the density", "program": "our DFT code", "known_error": "In our tests on over 100 crystals, our DFT code's and VASP's mean charges of an element differed by 0.01 e in the median, and by about 0.3 e at most, in perchlorates, where our DFT code's match a calculation with all the electrons."}, "notes": ["A Bader charge is not an oxidation state: in a salt it's usually smaller, and in an alloy it also counts how the atoms share the space.", "Our own script averages the atoms' charges, and gives any maximum of the density on a bond between two like atoms of a non-metal or metalloid to those atoms.", "The remaining notes are on the crystal's structure and ground state.", "In a wide-gap oxide of Ti, V, Nb, Ta, Mo or W, the gap in r²SCAN is typically 0 to 15% below the measured edge of absorption, by our tests."], "structure": {"cell": {"a": 5.403, "b": 5.517, "c": 9.387, "beta": 124.96}, "sites": [["Ca", "4e", 0.2381, 0.0459, 0.7486], ["Ga", "2a", 0, 0, 0], ["Nb", "2d", 0.5, 0, 0.5], ["O", "4e", 0.1633, 0.2071, 0.4572], ["O", "4e", 0.2494, 0.7082, 0.4553], ["O", "4e", 0.3333, 0.0231, 0.2496]], "relaxed_in": "r²SCAN", "starting_structure": "a guess, made by putting other elements into a known structure and scaling its cell"}, "values": {"mean_charges_e": {"Ca": 1.61, "Ga": 2.03, "Nb": 2.84, "O": -1.35}, "mean_basin_volumes_Å3": {"Ca": 11.4, "Ga": 6.8, "Nb": 8.7, "O": 12.7}}, "ground_state": {"method": "r²SCAN", "program": "our DFT code", "energy_above_hull_meV_per_atom": 2, "magnetic_order": "none"}, "run_times": {"this_property": ["Our DFT code, r²SCAN single point with Bader charges (20 atoms, 200 k-points): 13 s on 16 vCPUs (AMD EPYC)."]}}